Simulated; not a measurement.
{"formula": "La4As3Se", "space_group": "Pmmm", "property": "Bader charges", "method": {"name": "r²SCAN+rVV10, with Bader's analysis of the density", "program": "our DFT code", "known_error": "In our tests on over 100 crystals, our DFT code's and VASP's mean charges of an element differed by 0.01 e in the median, and by about 0.3 e at most, in perchlorates, where our DFT code's match a calculation with all the electrons."}, "notes": ["A Bader charge is not an oxidation state: in a salt it's usually smaller, and in an alloy it also counts how the atoms share the space.", "Our own script averages the atoms' charges, and gives any maximum of the density on a bond between two like atoms of a non-metal or metalloid to those atoms.", "Electrons between the atoms, as in an electride, count as an atom's unless the density has a maximum there."], "structure": {"cell": {"a": 4.348, "b": 6.147, "c": 8.702}, "sites": [["La", "1a", 0, 0, 0], ["La", "1c", 0, 0, 0.5], ["La", "2t", 0.5, 0.5, 0.2431], ["As", "1e", 0, 0.5, 0], ["As", "2s", 0.5, 0, 0.2527], ["Se", "1g", 0, 0.5, 0.5]], "relaxed_in": "r²SCAN+rVV10", "starting_structure": "a guess, made by putting other elements into a known structure and scaling its cell"}, "values": {"mean_charges_e": {"La": 1.65, "As": -1.73, "Se": -1.41}, "mean_basin_volumes_Å3": {"La": 23.1, "As": 35.5, "Se": 33.8}}, "ground_state": {"method": "r²SCAN+rVV10", "program": "our DFT code", "energy_above_hull_meV_per_atom": 3, "magnetic_order": "none"}, "run_times": {"this_property": ["Our DFT code, r²SCAN+rVV10 single point with Bader charges (8 atoms, 360 k-points): 52 s on 4 vCPUs (Intel Xeon)."]}}